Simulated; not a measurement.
{"material": "R-3m KErS₂(10-11) on R-3m Bi₂Te₂S(0001)", "family": "junctions of semiconductors and insulators", "design": {"substrate": "Bi2Te2S", "film": "KErS2", "fit": 1}, "method": "One abrupt interface between two stoichiometric slabs in vacuum, at 0 K, with the film strained to the substrate. Indices are on the axes of each space group's standard setting. Each crystal was relaxed beforehand in r²SCAN+rVV10 in VASP. The learned potential PET-MAD ranked its faces and endings, and with D3 chose the arrangement, and but for magnetic metals and some other magnets set the film's thinning and inner displacements and each slab's far face, which DFT holds as they are. r²SCAN+rVV10 in our DFT code (PAW, 480 eV, dipole correction) relaxed up to 6 Å on each side of the interface, and the same atoms of each slab alone, for up to three pairs of endings. The values are those of the pair with the highest work of separation less the cost of its two cuts, which is the potential's less what the bare slabs gain in DFT. Band edges are those of the unstrained bulk crystals in HSE06, plus any spin–orbit shift, lined up by the atoms' potentials in each slab's middle, and followed to the interface along any field there. The spin–orbit shifts of Bi₂Te₂S are HSE06's own, on that build. They're how far the whole zone's edges move, against the mean potential, when the coupling is turned on. The spin–orbit shifts of KErS₂ are from r²SCAN in VASP.", "check_against_measurements": {"summary": "The valence offsets were compared with published measurements on 103 pairs, whatever face was measured, and the conduction offsets on 40, many of them derived from measured gaps. They were 0.91 and 0.93 eV off (root mean square). Half of the valence offsets were within 0.38 eV, but 19 missed by over 1 eV, and the worst by 3.9 eV. Sorted afterwards, those with a face that is said to be made neutral by a partly filled plane, or with a warning of a field, did no better than predicting no change, and those with a gap of over 6 eV were about 1.2 eV off. The work and the dipole are unchecked. About a fifth of the library was added after this comparison: most of its magnets, ordered alloys and semimetals, every crystal of over 24 atoms, and those with Pr, Nd or a noble gas.", "properties": {"valence offset": {"bar": "missed, with a mean error in a change of 0.92 eV, against a bar of 0.35 and 1.76 for predicting no change", "least_change_taken_as_resolved": "0.95 eV"}, "conduction offset": {"bar": "missed, with a mean error in a change of 0.70 eV, against a bar of 0.35 and 1.42 for predicting no change", "least_change_taken_as_resolved": "0.95 eV"}}}, "known_limit": "Where our DFT code holds a lanthanide's 4f shell in the core, it uses pslibrary's PAW files with an added f projector. That projector was set by agreement with VASP, so a repeat in VASP isn't wholly independent. Our DFT code often warns that a k-mesh, which is shifted off Γ, lacks the crystal's symmetry. For 107 bulk crystals with that warning, the HSE06 gaps were within 0.1 eV of VASP's. Its effect on the slabs is untested.", "warnings": ["The 4f electrons of Er are held in the core, as for a trivalent atom, by pslibrary's PAW files with an added f projector that was set by agreement with VASP.", "Nothing tests how far the two crystals would react in time, or whether this interface could be grown. Other faces, endings or oxygen contents can give very different values."], "caution": "Some of these results are doubtful; see the notes after them.", "substrate": {"formula": "Bi2Te2S", "space_group": "R-3m", "lattice_lengths_A": [4.259, 4.259, 30.581], "face": "(0001)", "cells_in_the_ending": 1, "outer_planes_before_relaxing": "Te, Bi at 1.8 Å", "on_the_relaxed_bare_face": "each element's outermost atom lies at a depth of 0.0 Å for Te, 1.8 Å for Bi and 3.5 Å for S", "hse06_gap_eV": 0.14, "r2scan_rvv10_gap_without_spin_orbit_coupling_eV": 0.61, "spin_orbit_coupling_included": true, "bare_ionisation_energy_eV": 5.33, "bare_electron_affinity_eV": 5.2}, "film": {"formula": "KErS2", "space_group": "R-3m", "lattice_lengths_A": [3.98, 3.98, 21.797], "face": "(10-11)", "cells_in_the_ending": 2, "outer_planes_before_relaxing": "K, S₂ at 0.8 Å, Er₂ at 1.7 Å, S₂ at 2.6 Å", "on_the_relaxed_bare_face": "each element's outermost atom lies at a depth of 0.0 Å for K, 0.9 Å for S and 2.1 Å for Er", "note": "The lattice lengths are the unstrained crystal's, and the bare levels the strained film's.", "hse06_gap_eV": 3.2, "r2scan_rvv10_gap_without_spin_orbit_coupling_eV": 2.67, "spin_orbit_coupling_included": true, "bare_ionisation_energy_eV": 4.88, "bare_electron_affinity_eV": 1.68}, "fit": "4 cells of KErS₂(10-11) on 7 of Bi₂Te₂S(0001), with [01-1-1] along [10-10], in 110.0 Å² and 201 atoms; the film is strained by −2.0% and −4.2% in the plane and +1.6% along its normal", "values": {"valence_offset_eV": -0.19, "conduction_offset_eV": 2.87, "work_of_separation_J_per_m2": 0.22, "shortest_distance_across_A": 3.31, "interface_dipole_eV": -0.65, "alignment": "straddling (type I), with the lower conduction edge in Bi₂Te₂S and the higher valence edge in Bi₂Te₂S"}, "standard_errors": {}, "definitions": {"valence_offset_eV": "The film's valence edge less the substrate's.", "conduction_offset_eV": "The film's conduction edge less the substrate's.", "work_of_separation_J_per_m2": "The energy to part the interface into two relaxed slabs, with the film still strained.", "shortest_distance_across_A": "The shortest distance between an atom of the substrate and one of the film.", "interface_dipole_eV": "How far joining raises the film's levels against the substrate's, from where a common vacuum level puts them."}, "search": ["the learned potential PET-MAD, with D3's dispersion, relaxed 32 placings, and has a work of separation of 0.29 J/m² for this one", "Bi₂Te₂S ends, before relaxing and in one cell of its face, in Te, Bi at 1.8 Å", "KErS₂(10-11) is made neutral by a partly filled outer plane, and ends, before relaxing and in 2 cells of its face, in K, S₂ at 0.8 Å, Er₂ at 1.7 Å, S₂ at 2.6 Å", "the potential has no spin, and was given Y in place of Er"], "other_endings": [], "bonding": "shortest distance across 3.31 Å (K–Te, the film's atom first); contacts within 1.17 times their covalent radii and 0.7 Å of both atoms' shortest: K–Te 5.5 per nm² at 3.31–3.92 Å", "structure": {"cell_A": [[0.0, 7.377, 0.0], [-14.907, -3.689, 0.0], [0.0, 0.0, 64.8]], "symbols": "Te Bi S Bi Te Te Bi S Bi Te Te Bi S Bi Te Te Bi S Bi Te Te Bi S Bi Te Te Bi S Bi Te Te Bi S Bi Te Te Bi S Bi Te Te Bi S Bi Te Te Bi S Bi Te Te Bi S Bi Te Te Bi S Bi Te Te Bi S Bi Te Te Bi S Bi Te Te Bi S Bi Te Te Bi S Bi Te Te Bi S Bi Te Te Bi S Bi Te Te Bi S Bi Te Te Bi S Bi Te Te Bi S Bi Te K S S Er Er S S K K S S Er Er S S K K S S Er Er S S K K S S Er Er S S K K S S Er Er S S K K S S Er Er S S K K S S Er Er S S K K S S Er Er S S K K S S Er Er S S K K S S Er Er S S K K S S Er Er S S K K S S Er Er S S K", "substrate_atoms": 105, "positions_from_the_learned_potential_A": [[-10.64, 3.69, 6.85], [-10.64, 1.24, 8.62], [-12.77, 2.46, 10.36], [-10.65, 3.69, 12.09], [-10.65, 1.23, 13.86], [-12.78, 2.46, 17.04], [-12.78, 0.0, 18.82], [-10.65, 1.23, 20.55], [-12.78, 2.46, 22.28], [-12.78, 0.0, 24.06], [-10.65, 1.23, 27.24], [-12.78, 2.46, 29.01], [-12.77, -0.01, 30.75], [-10.67, 1.23, 32.49], [-12.8, 2.47, 34.29], [-6.38, 3.69, 6.85], [-6.38, 1.24, 8.62], [-8.51, 2.46, 10.36], [-6.39, 3.69, 12.09], [-6.39, 1.23, 13.86], [-8.52, 2.46, 17.04], [-8.52, 0.0, 18.82], [-6.39, 1.23, 20.55], [-8.52, 2.46, 22.28], [-8.52, 0.0, 24.06], [-6.39, 1.23, 27.24], [-8.52, 2.46, 29.01], [-8.54, 0.01, 30.73], [-6.43, 1.17, 32.43], [-8.49, 2.48, 34.23], [-8.51, 0.0, 6.85], [-8.51, 4.92, 8.62], [-10.64, -1.23, 10.36], [-8.52, -0.0, 12.09], [-8.52, 4.92, 13.86], [-10.65, -1.23, 17.04], [-10.65, 3.69, 18.82], [-8.52, 4.92, 20.55], [-10.65, -1.23, 22.28], [-10.65, 3.69, 24.06], [-8.52, 4.92, 27.24], [-10.65, -1.23, 29.01], [-10.66, 3.7, 30.75], [-8.52, 4.93, 32.48], [-10.63, -1.25, 34.24], [-2.12, 3.69, 6.85], [-2.12, 1.24, 8.62], [-4.25, 2.46, 10.36], [-2.13, 3.69, 12.09], [-2.13, 1.23, 13.86], [-4.26, 2.46, 17.04], [-4.26, 0.0, 18.82], [-2.13, 1.23, 20.55], [-4.26, 2.46, 22.28], [-4.26, 0.0, 24.06], [-2.13, 1.23, 27.24], [-4.26, 2.46, 29.01], [-4.26, 0.03, 30.74], [-2.1, 1.24, 32.48], [-4.33, 2.44, 34.15], [-4.25, 0.0, 6.85], [-4.25, 4.92, 8.62], [-6.38, -1.23, 10.36], [-4.26, -0.0, 12.09], [-4.26, 4.92, 13.86], [-6.39, -1.23, 17.04], [-6.39, 3.69, 18.82], [-4.26, 4.92, 20.55], [-6.39, -1.23, 22.28], [-6.39, 3.69, 24.06], [-4.26, 4.92, 27.24], [-6.39, -1.23, 29.01], [-6.38, 3.67, 30.74], [-4.29, 4.94, 32.48], [-6.39, -1.24, 34.28], [-12.77, 0.0, 6.85], [-12.77, -2.45, 8.62], [-14.9, -1.23, 10.36], [-12.78, -0.0, 12.09], [-12.78, -2.46, 13.86], [-0.0, 2.46, 17.04], [-14.91, -3.69, 18.82], [-12.78, -2.46, 20.55], [-0.0, 2.46, 22.28], [-14.91, -3.69, 24.06], [-12.78, -2.46, 27.24], [-14.91, -1.23, 29.01], [-0.0, 0.01, 30.75], [-12.77, -2.45, 32.47], [-14.9, -1.23, 34.29], [-14.9, -3.69, 6.85], [-14.9, 1.24, 8.62], [-2.12, 6.15, 10.36], [-0.0, 7.38, 12.09], [-14.91, 1.23, 13.86], [-2.13, 6.15, 17.04], [-2.13, 3.69, 18.82], [-0.0, 4.92, 20.55], [-2.13, 6.15, 22.28], [-2.13, 3.69, 24.06], [-0.0, 4.92, 27.24], [-2.13, 6.15, 29.01], [-2.1, 3.66, 30.76], [-0.03, 4.88, 32.53], [-2.14, 6.13, 34.3], [-2.31, 0.04, 57.95], [-4.69, 1.61, 57.0], [-1.03, 2.64, 57.11], [-14.35, 0.67, 55.93], [-3.2, 3.46, 55.89], [-1.77, 5.68, 55.2], [-5.5, 4.71, 55.14], [-4.24, -0.05, 54.39], [-0.46, 0.91, 54.45], [-6.68, 1.65, 53.42], [-2.93, 2.57, 53.41], [-1.51, 4.73, 52.57], [-5.23, 3.79, 52.57], [-3.77, 5.84, 51.59], [-0.04, 6.77, 51.59], [-6.22, 0.15, 50.81], [-2.49, 1.07, 50.81], [-1.22, 3.68, 50.02], [-4.94, 2.76, 50.02], [-3.49, 4.78, 49.08], [-14.67, 2.02, 49.08], [-5.77, 5.89, 48.13], [-2.04, 6.81, 48.13], [-0.77, 2.04, 47.35], [-4.49, 1.12, 47.35], [-3.22, 3.73, 46.56], [-14.4, 0.96, 46.56], [-5.49, 4.83, 45.62], [-1.77, 5.75, 45.62], [-0.31, 0.4, 44.67], [-4.04, -0.52, 44.67], [-2.77, 2.09, 43.89], [-6.49, 1.16, 43.89], [-5.22, 3.77, 43.1], [-1.49, 4.69, 43.1], [-0.03, 6.74, 42.12], [-3.76, 5.81, 42.11], [-2.33, 0.58, 41.28], [-6.03, -0.34, 41.26], [-4.8, 2.26, 40.25], [-1.02, 3.18, 40.32], [-14.68, 2.1, 39.57], [-3.5, 4.87, 39.53], [-2.06, -0.32, 38.78], [-5.82, -1.2, 38.72], [-4.23, 0.59, 37.64], [-0.52, 1.5, 37.71], [-2.74, 3.32, 36.89], [-9.76, -1.8, 57.95], [-12.15, -0.23, 57.0], [-8.48, 0.8, 57.11], [-6.9, 2.51, 55.93], [-10.66, 1.62, 55.89], [-9.22, 3.84, 55.2], [-12.95, 2.86, 55.14], [-11.69, -1.89, 54.39], [-7.92, -0.94, 54.45], [-14.14, -0.19, 53.42], [-10.39, 0.73, 53.41], [-8.96, 2.88, 52.57], [-12.69, 1.95, 52.57], [-11.22, 4.0, 51.59], [-7.5, 4.92, 51.59], [-13.67, -1.69, 50.81], [-9.95, -0.77, 50.81], [-8.67, 1.84, 50.02], [-12.4, 0.91, 50.02], [-10.95, 2.94, 49.08], [-7.22, 3.86, 49.08], [-13.22, 4.04, 48.13], [-9.5, 4.97, 48.13], [-8.22, 0.2, 47.35], [-11.95, -0.73, 47.35], [-10.67, 1.88, 46.56], [-6.94, 2.8, 46.56], [-12.95, 2.99, 45.62], [-9.22, 3.91, 45.62], [-7.77, -1.44, 44.67], [-11.49, -2.37, 44.67], [-10.22, 0.24, 43.89], [-13.95, -0.68, 43.89], [-12.67, 1.93, 43.1], [-8.94, 2.85, 43.1], [-7.48, 4.9, 42.11], [-11.2, 3.96, 42.12], [-9.78, -1.26, 41.27], [-13.48, -2.2, 41.28], [-12.26, 0.39, 40.25], [-8.46, 1.35, 40.28], [-7.21, 3.99, 39.55], [-10.93, 2.99, 39.53], [-9.51, -2.17, 38.77], [-13.26, -3.11, 38.77], [-11.72, -1.32, 37.66], [-8.04, -0.32, 37.66], [-10.5, 1.32, 36.79]], "relaxed_positions_A": [[-10.64, 3.69, 6.85], [-10.64, 1.24, 8.62], [-12.77, 2.46, 10.36], [-10.65, 3.69, 12.09], [-10.65, 1.23, 13.86], [-12.78, 2.46, 17.04], [-12.78, 0.0, 18.82], [-10.65, 1.23, 20.55], [-12.78, 2.46, 22.28], [-12.78, 0.0, 24.06], [-10.65, 1.23, 27.24], [-12.78, 2.46, 29.01], [-12.77, -0.01, 30.76], [-10.66, 1.22, 32.49], [-12.8, 2.46, 34.27], [-6.38, 3.69, 6.85], [-6.38, 1.24, 8.62], [-8.51, 2.46, 10.36], [-6.39, 3.69, 12.09], [-6.39, 1.23, 13.86], [-8.52, 2.46, 17.04], [-8.52, 0.0, 18.82], [-6.39, 1.23, 20.55], [-8.52, 2.46, 22.28], [-8.52, 0.0, 24.06], [-6.39, 1.23, 27.24], [-8.52, 2.46, 29.01], [-8.53, 0.0, 30.74], [-6.41, 1.17, 32.41], [-8.48, 2.46, 34.22], [-8.51, 0.0, 6.85], [-8.51, 4.92, 8.62], [-10.64, -1.23, 10.36], [-8.52, 0.0, 12.09], [-8.52, 4.92, 13.86], [-10.65, -1.23, 17.04], [-10.65, 3.69, 18.82], [-8.52, 4.92, 20.55], [-10.65, -1.23, 22.28], [-10.65, 3.69, 24.06], [-8.52, 4.92, 27.24], [-10.65, -1.23, 29.01], [-10.67, 3.69, 30.75], [-8.51, 4.94, 32.49], [-10.63, -1.26, 34.26], [-2.12, 3.69, 6.85], [-2.12, 1.24, 8.62], [-4.25, 2.46, 10.36], [-2.13, 3.69, 12.09], [-2.13, 1.23, 13.86], [-4.26, 2.46, 17.04], [-4.26, 0.0, 18.82], [-2.13, 1.23, 20.55], [-4.26, 2.46, 22.28], [-4.26, 0.0, 24.06], [-2.13, 1.23, 27.24], [-4.26, 2.46, 29.01], [-4.26, 0.02, 30.74], [-2.09, 1.24, 32.49], [-4.33, 2.42, 34.17], [-4.25, 0.0, 6.85], [-4.25, 4.92, 8.62], [-6.38, -1.23, 10.36], [-4.26, 0.0, 12.09], [-4.26, 4.92, 13.86], [-6.39, -1.23, 17.04], [-6.39, 3.69, 18.82], [-4.26, 4.92, 20.55], [-6.39, -1.23, 22.28], [-6.39, 3.69, 24.06], [-4.26, 4.92, 27.24], [-6.39, -1.23, 29.01], [-6.38, 3.67, 30.73], [-4.29, 4.92, 32.5], [-6.4, -1.23, 34.29], [-12.77, 0.0, 6.85], [-12.77, -2.45, 8.62], [-14.9, -1.23, 10.36], [-12.78, 0.0, 12.09], [-12.78, -2.46, 13.86], [0.0, 2.46, 17.04], [-14.91, -3.69, 18.82], [-12.78, -2.46, 20.55], [0.0, 2.46, 22.28], [-14.91, -3.69, 24.06], [-12.78, -2.46, 27.24], [-14.91, -1.23, 29.01], [-0.0, 0.01, 30.75], [-12.77, -2.44, 32.48], [-14.89, -1.24, 34.31], [-14.9, -3.69, 6.85], [-14.9, 1.24, 8.62], [-2.12, 6.15, 10.36], [0.0, 7.38, 12.09], [-14.91, 1.23, 13.86], [-2.13, 6.15, 17.04], [-2.13, 3.69, 18.82], [0.0, 4.92, 20.55], [-2.13, 6.15, 22.28], [-2.13, 3.69, 24.06], [0.0, 4.92, 27.24], [-2.13, 6.15, 29.01], [-2.1, 3.65, 30.77], [-0.04, 4.87, 32.52], [-2.15, 6.13, 34.3], [-2.32, 0.08, 57.88], [-4.71, 1.65, 56.94], [-1.04, 2.68, 57.04], [-14.36, 0.71, 55.86], [-3.22, 3.5, 55.83], [-1.78, 5.72, 55.13], [-5.51, 4.75, 55.07], [-4.25, -0.01, 54.32], [-0.47, 0.94, 54.38], [-6.7, 1.69, 53.35], [-2.95, 2.61, 53.34], [-1.52, 4.77, 52.51], [-5.25, 3.83, 52.5], [-3.78, 5.88, 51.53], [-0.05, 6.81, 51.53], [-6.23, 0.19, 50.74], [-2.51, 1.11, 50.74], [-1.23, 3.72, 49.95], [-4.96, 2.8, 49.95], [-3.51, 4.82, 49.01], [-14.69, 2.06, 49.01], [-5.78, 5.93, 48.07], [-2.05, 6.85, 48.07], [-0.78, 2.08, 47.28], [-4.51, 1.16, 47.28], [-3.23, 3.76, 46.49], [-14.41, 1.0, 46.49], [-5.51, 4.87, 45.55], [-1.78, 5.79, 45.55], [-0.33, 0.44, 44.61], [-4.05, -0.48, 44.61], [-2.78, 2.12, 43.82], [-6.51, 1.2, 43.82], [-5.23, 3.81, 43.04], [-1.5, 4.73, 43.04], [-0.04, 6.76, 42.1], [-3.76, 5.84, 42.1], [-2.33, 0.58, 41.25], [-6.03, -0.34, 41.23], [-4.81, 2.27, 40.21], [-1.02, 3.19, 40.3], [-14.69, 2.12, 39.56], [-3.51, 4.89, 39.52], [-2.06, -0.32, 38.81], [-5.81, -1.2, 38.76], [-4.22, 0.52, 37.62], [-0.52, 1.45, 37.71], [-2.73, 3.28, 36.94], [-9.77, -1.77, 57.88], [-12.16, -0.19, 56.94], [-8.5, 0.84, 57.04], [-6.91, 2.55, 55.86], [-10.67, 1.66, 55.83], [-9.23, 3.88, 55.13], [-12.97, 2.9, 55.07], [-11.7, -1.85, 54.32], [-7.93, -0.9, 54.38], [-14.15, -0.15, 53.35], [-10.4, 0.77, 53.34], [-8.97, 2.92, 52.51], [-12.7, 1.99, 52.5], [-11.24, 4.04, 51.53], [-7.51, 4.96, 51.53], [-13.69, -1.65, 50.74], [-9.96, -0.73, 50.74], [-8.68, 1.88, 49.95], [-12.41, 0.95, 49.95], [-10.96, 2.98, 49.01], [-7.23, 3.9, 49.01], [-13.23, 4.08, 48.07], [-9.51, 5.01, 48.07], [-8.23, 0.24, 47.28], [-11.96, -0.69, 47.28], [-10.68, 1.92, 46.49], [-6.96, 2.84, 46.49], [-12.96, 3.02, 45.55], [-9.23, 3.95, 45.55], [-7.78, -1.4, 44.61], [-11.51, -2.33, 44.61], [-10.23, 0.28, 43.82], [-13.96, -0.64, 43.82], [-12.68, 1.97, 43.04], [-8.96, 2.89, 43.04], [-7.49, 4.92, 42.09], [-11.21, 3.99, 42.11], [-9.78, -1.26, 41.24], [-13.48, -2.21, 41.25], [-12.27, 0.4, 40.24], [-8.46, 1.36, 40.26], [-7.22, 4.01, 39.55], [-10.94, 3.01, 39.53], [-9.51, -2.17, 38.81], [-13.26, -3.11, 38.8], [-11.71, -1.36, 37.67], [-8.02, -0.37, 37.65], [-10.48, 1.29, 36.86]], "largest_force_eV_per_A": 0.028}, "notes_on_the_results": {"warnings": ["Spin–orbit coupling may close or invert Bi₂Te₂S's gap, so its edges may be out by a few tenths of an eV.", "In the slab of KErS₂, the elements' potentials have shifted from the bulk's by amounts that differ by 0.29 eV, and their mean places its edges.", "KErS₂'s bare levels, and so the dipole, are those of its partly filled plane, and may be far from a real surface's. So may the line-up, where the crystals hardly bond.", "The comparison with measurements had no search of the whole zone, and took every spin–orbit shift from r²SCAN, so it doesn't test how the edges of Bi₂Te₂S are found here."]}, "run_times": ["structure search with the learned potential PET-MAD and D3 (201 atoms): 231 s on 16 vCPUs (AMD EPYC).", "r²SCAN+rVV10 potentials and edges of a bulk crystal in our DFT code, 2 runs (4 to 5 atoms): 4 to 14 s each on 16 vCPUs (AMD EPYC).", "HSE06 band edges of a bulk crystal in our DFT code (5 atoms): 16 s on 16 vCPUs (AMD EPYC).", "HSE06 band edges of a bulk crystal in our DFT code (4 atoms): 20 s on 16 vCPUs (AMD EPYC).", "r²SCAN+rVV10 relaxation of a slab in our DFT code, 3 runs (96 to 201 atoms): 103 to 1,031 s each on 16 vCPUs (AMD EPYC, Intel Xeon).", "r²SCAN+rVV10 single point of a slab in our DFT code (201 atoms): 281 s on 60 vCPUs (AMD EPYC).", "r²SCAN+rVV10 single point of a slab in our DFT code, 2 runs (96 to 105 atoms): 102 to 407 s each on 16 vCPUs (Intel Xeon).", "HSE06 band edges of Bi₂Te₂S, at listed points and over the zone, in our DFT code (5 atoms): 21 s on 16 vCPUs (Intel Xeon).", "HSE06 band edges of Bi₂Te₂S over the zone, without and with spin–orbit coupling, each started from r²SCAN, in our DFT code (5 atoms): 418 s on 16 vCPUs (Intel Xeon).", "HSE06 band edges of KErS₂, at listed points and over the zone, in our DFT code (4 atoms): 11 s on 16 vCPUs (AMD EPYC)."]}